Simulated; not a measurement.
{"material": "Pbam Ru₅Si₃(110) on P6₃/m Si₃N₄(10-10)", "family": "metals on semiconductors and insulators", "design": {"substrate": "Si3N4", "film": "Ru5Si3", "fit": 1}, "method": "One abrupt interface between two stoichiometric slabs in vacuum, at 0 K, with the film strained to the substrate. Indices are on the axes of each space group's standard setting. Each crystal was relaxed beforehand in r²SCAN+rVV10 in VASP. The learned potential PET-MAD ranked its faces and endings, and with D3 chose the arrangement, and but for magnetic metals and some other magnets set the film's thinning and inner displacements and each slab's far face, which DFT holds as they are. r²SCAN+rVV10 in our DFT code (PAW, 480 eV, dipole correction) relaxed up to 6 Å on each side of the interface, and the same atoms of each slab alone, for up to three pairs of endings. The values are those of the pair with the highest work of separation less the cost of its two cuts, which is the potential's less what the bare slabs gain in DFT. Band edges are those of the unstrained bulk crystals in HSE06, plus any spin–orbit shift from r²SCAN in VASP, lined up by the atoms' potentials in each slab's middle, and followed to the interface along any field there.", "check_against_measurements": {"summary": "The barriers were compared with published measurements on 249 pairs, whatever face was measured and with a pair's two barriers related by its measured gap, and were 0.45 eV off for electrons and 0.53 for holes (root mean square), with the largest misses on wide gaps. Their differences between two substrates under one metal beat predicting none, though for electrons only narrowly without the gaps of over 5 eV, but those between two metals on one substrate didn't: they were 0.44 eV off against 0.38, though 70% of those measured at 0.2 eV or more had the right sign. The works were compared with those of 62 pairs, mostly from liquid drops on ceramics or glass and then raised by 28% (the median by which the solid metals' calculated surface energies exceed their liquids' measured surface tensions), and were 0.76 J/m² too high on average, most of all on nitrides, SiC and diamond, and their differences were worse than predicting none (1.04 against 0.54 J/m²). The dipole is unchecked. Where two metals' barriers were calculated to differ by 0.65 eV or more, the measured difference was typically a third of that, so a ranking of metals is the calculation's, and may not hold in real contacts. The 25 electron barriers that were calculated at 0.6 eV or less, with 1.5 eV or more for holes, were 0.5 eV too low on average. About a fifth of the library was added after this comparison: most of its magnets, ordered alloys and semimetals, every crystal of over 24 atoms, and those with Pr, Nd or a noble gas. Eleven electron barriers with those metals, seven of them Cr's, were then 0.77 eV off, or 0.43 without Cr on BN, which was 2.2 eV too low. Three more were stopped unfinished.", "properties": {"electron barrier": {"bar": "missed, with an error in a change of substrate of 0.63 eV, against a bar of 0.40 and 1.31 for predicting no change", "least_change_taken_as_resolved": "0.65 eV"}, "hole barrier": {"bar": "missed, with an error in a change of substrate of 0.80 eV, against a bar of 0.40 and 1.71 for predicting no change", "least_change_taken_as_resolved": "0.8 eV"}}, "failed": {"a barrier's change between two metals on one substrate": "an error of 0.44 eV, against a bar of 0.40 and 0.38 for predicting no change", "work of separation": "an error in a change of 1.04 J/m², against a bar of 0.45 and 0.54 for predicting no change"}}, "known_limit": "Against measurements of liquid metals on crystals with a gap, this method's works of separation did worse than predicting no change. They are those of ideal, clean faces, and can be many times the measured ones, above all on diamond, SiC and nitrides.", "warnings": ["Nothing tests how far the two crystals would react in time, or whether this interface could be grown. Other faces, endings or oxygen contents can give very different values."], "caution": "Some of these results are doubtful; see the notes after them.", "substrate": {"formula": "Si3N4", "space_group": "P6_3/m", "lattice_lengths_A": [7.597, 7.597, 2.903], "face": "(10-10)", "cells_in_the_ending": 1, "outer_planes_before_relaxing": "Si, N₃ at 0.6 Å, Si at 1.1 Å, Si at 1.5 Å", "on_the_relaxed_bare_face": "each element's outermost atom lies at a depth of 0.0 Å for N and 0.1 Å for Si", "hse06_gap_eV": 5.79, "r2scan_rvv10_gap_without_spin_orbit_coupling_eV": 4.97, "spin_orbit_coupling_included": false, "bare_ionisation_energy_eV": 7.53, "bare_electron_affinity_eV": 1.74}, "film": {"formula": "Ru5Si3", "space_group": "Pbam", "lattice_lengths_A": [5.232, 9.775, 4.016], "face": "(110)", "cells_in_the_ending": 1, "outer_planes_before_relaxing": "Ru₂, RuSi₂ at 0.4 Å, Ru at 0.6 Å, RuSi at 1.5 Å", "on_the_relaxed_bare_face": "each element's outermost atom lies at a depth of 0.0 Å for Ru and 0.2 Å for Si", "note": "The lattice lengths are the unstrained crystal's, and the bare levels the strained film's.", "bare_work_function_eV": 4.74}, "fit": "2 cells of Ru₅Si₃(110) on 4 of Si₃N₄(10-10), with [001] along [1-213], in 88.2 Å² and 264 atoms; the film is strained by +1.3% and −2.2% in the plane and +0.6% along its normal", "values": {"electron_barrier_eV": 3.56, "hole_barrier_eV": 2.23, "work_of_separation_J_per_m2": 2.73, "shortest_distance_across_A": 1.92, "interface_dipole_eV": -0.56}, "standard_errors": {"work_of_separation_J_per_m2": 0.03, "electron_barrier_eV": 0.14, "hole_barrier_eV": 0.14, "interface_dipole_eV": 0.14, "shortest_distance_across_A": 0.05}, "definitions": {"electron_barrier_eV": "The substrate's conduction edge less the Fermi level.", "hole_barrier_eV": "The Fermi level less the substrate's valence edge.", "work_of_separation_J_per_m2": "The energy to part the interface into two relaxed slabs, with the film still strained.", "shortest_distance_across_A": "The shortest distance between an atom of the substrate and one of the film.", "interface_dipole_eV": "How far joining raises the film's levels against the substrate's, from where a common vacuum level puts them.", "standard_errors": "Rough allowances for tied endings, a field in a slab, charge in r²SCAN's bands or a semimetal's gap on the k-mesh. They aren't statistical, and leave out the method's own error."}, "search": ["the learned potential PET-MAD, with D3's dispersion, relaxed 48 placings of 3 pairs of endings, and has a work of separation of 2.85 J/m² for this one", "Si₃N₄ ends, before relaxing and in one cell of its face, in Si, N₃ at 0.6 Å, Si at 1.1 Å, Si at 1.5 Å", "Ru₅Si₃ ends, before relaxing and in one cell of its face, in Ru₂, RuSi₂ at 0.4 Å, Ru at 0.6 Å, RuSi at 1.5 Å"], "other_endings": ["in the same DFT with Ru₅Si₃ ending in Ru, Ru₂Si₂ at 0.5 Å, Ru at 1.1 Å, RuSi at 1.7 Å, which ranks 0.05 J/m² behind: electron barrier 3.27 eV, hole barrier 2.52 eV, dipole −0.28 eV and work of separation 2.79 J/m², with a bare work function of 4.74 eV for Ru₅Si₃ and Si–N nearest across (its joined cell's furthest atom, of Si, moved 0.63 Å; less sure, for states deep in a bare slab's gap)", "in the same DFT with Ru₅Si₃ ending in RuSi, Ru at 0.7 Å, Ru₂Si₂ at 1.2 Å, Ru at 1.8 Å, which ranks 0.36 J/m² behind: electron barrier 3.72 eV, hole barrier 2.07 eV, dipole −0.62 eV and work of separation 2.35 J/m², with a bare work function of 4.85 eV for Ru₅Si₃ and Si–N nearest across (its joined cell's furthest atom, of N, moved 0.62 Å; less sure, for a field in a slab and states deep in a bare slab's gap)", "another pair of endings ties with the first, in this ranking or in the potential's alone, so its values could have come first"], "bonding": "shortest distance across 1.92 Å (Si–N, the film's atom first); contacts within 1.17 times their covalent radii and 0.7 Å of both atoms' shortest: Si–N 1.1 per nm² at 1.92 Å, Ru–N 7.9 per nm² at 2.09–2.39 Å, Ru–Si 5.7 per nm² at 2.29–2.48 Å, Si–Si 1.1 per nm² at 2.53 Å", "structure": {"cell_A": [[2.903, 7.597, 0.0], [-8.708, 7.597, 0.0], [0.0, 0.0, 46.08]], "symbols": "Si N N N Si Si N N Si Si N N N Si Si N N N Si Si N N Si Si N N N Si Si N N N Si Si N N Si Si N N N Si Si N N N Si Si N N Si Si N N N Si Si N N N Si Si N N Si Si N N N Si Si N N N Si Si N N Si Si N N N Si Si N N N Si Si N N Si Si N N N Si Si N N N Si Si N N Si Si N N N Si Si N N N Si Si N N Si Si N N N Si Si N N N Si Si N N Si Si N N N Si Si N N N Si Si N N Si Si N N N Si Si N N N Si Si N N Si Si N N N Si Si Ru Ru Si Ru Ru Si Ru Ru Si Ru Ru Si Si Ru Ru Si Ru Ru Si Ru Ru Si Ru Ru Si Ru Ru Si Si Ru Ru Si Ru Ru Si Ru Ru Si Ru Ru Si Ru Ru Si Si Ru Ru Si Ru Ru Si Ru Ru Si Ru Ru Si Ru Ru Si Si Ru Ru Si Ru Ru Si Ru Ru Si Ru Ru Si Ru Ru Si Si Ru Ru Si Ru Ru Si Ru Ru Si Ru Ru Si Ru Ru Si Si Ru Ru", "substrate_atoms": 168, "positions_from_the_learned_potential_A": [[-7.98, 7.37, 7.1], [-3.63, 11.39, 6.92], [-6.53, 6.57, 7.03], [-5.08, 8.99, 7.22], [-3.63, 9.93, 7.62], [-3.63, 12.61, 7.99], [-5.08, 12.87, 8.94], [-3.63, 9.95, 9.38], [-5.08, 10.01, 10.32], [-5.08, 13.0, 10.68], [-6.53, 6.23, 11.12], [-5.08, 8.61, 11.34], [-5.08, 11.4, 11.35], [-3.63, 7.81, 11.83], [-5.08, 11.18, 13.07], [-6.53, 7.6, 13.55], [-3.63, 10.37, 13.57], [-5.08, 12.77, 13.77], [-6.53, 6.0, 14.22], [-3.63, 8.97, 14.59], [-5.08, 9.0, 15.54], [-6.53, 6.19, 15.94], [-5.08, 13.82, 16.89], [-5.08, 9.19, 17.26], [-3.63, 10.03, 17.71], [-5.08, 12.42, 17.91], [-5.08, 7.6, 17.93], [-3.63, 11.61, 18.41], [-7.98, 7.38, 19.65], [-3.64, 11.41, 20.12], [-6.53, 6.58, 20.17], [-5.08, 8.97, 20.33], [-3.63, 9.81, 20.76], [-3.65, 12.77, 21.18], [-5.09, 12.79, 22.16], [-3.62, 10.03, 22.47], [-5.08, 9.97, 23.4], [-5.08, 12.78, 23.9], [-6.54, 6.02, 24.36], [-5.12, 8.39, 24.07], [-4.98, 11.21, 24.6], [-3.72, 7.67, 24.77], [-5.08, 7.37, 7.1], [-3.63, 3.79, 6.92], [-3.63, 6.57, 7.03], [-2.18, 8.99, 7.22], [-0.73, 9.93, 7.62], [-3.63, 5.01, 7.99], [-5.08, 5.27, 8.94], [-0.73, 9.95, 9.38], [-2.18, 10.01, 10.32], [-5.08, 5.4, 10.68], [-3.63, 6.23, 11.12], [-2.18, 8.61, 11.34], [-2.18, 11.4, 11.35], [-0.73, 7.81, 11.83], [-2.18, 11.18, 13.07], [-3.63, 7.6, 13.55], [-0.73, 10.37, 13.57], [-5.08, 5.17, 13.77], [-3.63, 6.0, 14.22], [-0.73, 8.97, 14.59], [-2.18, 9.0, 15.54], [-3.63, 6.19, 15.94], [-5.08, 6.22, 16.89], [-2.18, 9.19, 17.26], [-0.73, 10.03, 17.71], [-5.08, 4.82, 17.91], [-2.18, 7.6, 17.93], [-3.63, 4.01, 18.41], [-5.08, 7.38, 19.65], [-3.63, 3.8, 20.12], [-3.63, 6.58, 20.17], [-2.17, 8.97, 20.35], [-0.72, 9.81, 20.78], [-3.63, 5.17, 21.16], [-5.09, 5.17, 22.11], [-0.71, 10.04, 22.51], [-2.18, 9.97, 23.4], [-5.1, 5.23, 23.82], [-3.63, 6.02, 24.26], [-2.2, 8.4, 24.17], [-2.19, 11.25, 24.57], [-0.68, 7.65, 24.64], [0.72, 7.37, 7.1], [-6.53, 11.39, 6.92], [2.18, 6.57, 7.03], [-7.98, 8.99, 7.22], [-6.53, 9.93, 7.62], [-6.53, 12.61, 7.99], [0.73, 5.27, 8.94], [-6.53, 9.95, 9.38], [0.73, 2.41, 10.32], [0.72, 5.4, 10.68], [2.18, 6.23, 11.12], [-7.98, 8.61, 11.34], [0.73, 3.8, 11.35], [-6.53, 7.81, 11.83], [0.73, 3.58, 13.07], [2.18, 7.6, 13.55], [-6.53, 10.37, 13.57], [0.73, 5.17, 13.77], [2.18, 6.0, 14.22], [-6.53, 8.97, 14.59], [-7.98, 9.0, 15.54], [2.18, 6.19, 15.94], [0.73, 6.22, 16.89], [-7.98, 9.19, 17.26], [-6.53, 10.03, 17.71], [0.73, 4.82, 17.91], [-7.98, 7.6, 17.93], [-6.53, 11.61, 18.41], [0.73, 7.38, 19.65], [-6.53, 11.41, 20.11], [2.18, 6.58, 20.17], [-7.98, 8.97, 20.34], [-6.53, 9.82, 20.76], [-6.54, 12.76, 21.19], [0.75, 5.16, 22.17], [-6.52, 10.07, 22.47], [0.73, 2.35, 23.39], [0.74, 5.11, 23.94], [2.17, 5.98, 24.48], [-8.01, 8.36, 24.03], [0.74, 3.54, 24.61], [-6.57, 7.73, 24.78], [-2.18, 7.37, 7.1], [-0.72, 3.79, 6.92], [-0.73, 6.57, 7.03], [0.73, 8.99, 7.22], [-0.73, 2.33, 7.62], [-0.73, 5.01, 7.99], [-2.18, 5.27, 8.94], [-0.73, 2.35, 9.38], [-2.18, 2.41, 10.32], [-2.18, 5.4, 10.68], [-0.73, 6.23, 11.12], [0.73, 8.61, 11.34], [-2.18, 3.8, 11.35], [2.18, 7.81, 11.83], [-2.18, 3.58, 13.07], [-0.73, 7.6, 13.55], [-0.73, 2.78, 13.57], [-2.18, 5.17, 13.77], [-0.73, 6.0, 14.22], [-0.73, 1.38, 14.59], [0.73, 9.0, 15.54], [-0.73, 6.19, 15.94], [-2.18, 6.22, 16.89], [0.73, 9.19, 17.26], [-0.73, 2.43, 17.71], [-2.18, 4.82, 17.91], [0.73, 7.6, 17.93], [-0.73, 4.01, 18.41], [-2.18, 7.38, 19.65], [-0.72, 3.81, 20.12], [-0.72, 6.58, 20.18], [0.73, 8.97, 20.34], [-0.73, 2.22, 20.77], [-0.7, 5.16, 21.19], [-2.18, 5.15, 22.12], [-0.73, 2.48, 22.48], [-2.15, 2.38, 23.44], [-2.17, 5.22, 23.83], [-0.71, 6.0, 24.27], [0.77, 8.41, 24.16], [-2.15, 3.67, 24.64], [2.22, 7.72, 24.82], [-5.54, 7.29, 39.16], [-7.83, 8.15, 38.9], [-3.19, 8.6, 38.74], [-1.39, 1.4, 38.05], [-0.59, 7.61, 38.06], [-4.15, 13.29, 38.01], [-1.22, 10.02, 38.25], [2.04, 6.63, 37.68], [-4.66, 6.97, 37.03], [-7.07, 7.87, 36.76], [-2.41, 8.29, 36.18], [-0.06, 9.59, 36.12], [-6.01, 5.3, 35.79], [0.52, 7.21, 35.87], [-0.47, 1.06, 35.58], [-5.29, 13.71, 35.52], [-1.95, 10.29, 34.73], [-5.79, 7.39, 34.56], [-0.94, 7.74, 34.08], [-7.89, 8.18, 33.55], [1.63, 6.79, 33.55], [-3.45, 8.68, 33.55], [0.99, 9.2, 33.53], [-4.51, 13.44, 33.01], [-1.1, 9.99, 32.5], [-4.95, 7.06, 32.32], [-0.16, 7.49, 31.54], [-0.66, 1.15, 31.49], [-2.35, 8.2, 31.26], [-5.97, 13.98, 31.24], [-6.88, 7.81, 31.0], [-5.91, 5.29, 30.89], [0.36, 9.48, 30.12], [-2.08, 10.37, 30.15], [1.32, 6.95, 29.4], [-5.69, 7.35, 28.98], [-4.85, 13.56, 28.96], [-1.2, 7.83, 29.03], [0.22, 0.81, 28.97], [-3.61, 9.0, 28.47], [-1.89, 1.68, 27.76], [-1.41, 10.07, 27.98], [2.16, 6.53, 26.79], [-7.12, 7.96, 27.03], [-0.01, 7.33, 27.02], [-3.8, 13.28, 26.7], [-3.54, 10.91, 26.16], [-2.02, 8.44, 26.37], [-4.09, 11.09, 39.16], [-6.38, 11.95, 38.9], [-4.64, 4.8, 38.74], [0.07, 5.19, 38.05], [-2.05, 3.81, 38.06], [-5.6, 9.49, 38.01], [-2.67, 6.22, 38.25], [0.59, 2.83, 37.68], [-3.21, 10.77, 37.03], [-5.61, 11.67, 36.76], [-3.86, 4.5, 36.18], [-1.52, 5.79, 36.12], [-4.56, 9.1, 35.79], [-0.93, 3.41, 35.87], [0.98, 4.86, 35.58], [-6.74, 9.91, 35.52], [-3.4, 6.49, 34.73], [-4.34, 11.19, 34.56], [-2.39, 3.94, 34.08], [-6.44, 11.98, 33.55], [0.18, 2.99, 33.55], [-4.9, 4.89, 33.55], [-0.46, 5.4, 33.53], [-5.96, 9.64, 33.01], [-2.55, 6.19, 32.5], [-3.49, 10.86, 32.32], [-1.61, 3.69, 31.54], [0.79, 4.94, 31.49], [-3.73, 4.57, 31.2], [-7.42, 10.18, 31.26], [-5.42, 11.61, 31.03], [-4.48, 9.06, 30.93], [-1.13, 5.62, 30.13], [-3.6, 6.58, 29.78], [-0.15, 3.08, 29.43], [-4.24, 11.2, 29.01], [-6.28, 9.77, 29.02], [-2.65, 4.08, 28.92], [-6.93, 12.16, 29.1], [-5.21, 4.79, 28.31], [-0.26, 5.2, 27.82], [-2.41, 6.17, 27.68], [0.79, 2.87, 26.65], [-5.83, 11.7, 27.0], [-1.4, 3.63, 26.41], [-5.21, 9.29, 26.83], [-4.42, 6.96, 26.92], [-3.77, 3.71, 26.18]], "relaxed_positions_A": [[-7.98, 7.37, 7.1], [-3.63, 11.39, 6.92], [-6.53, 6.57, 7.03], [-5.08, 8.99, 7.22], [-3.63, 9.93, 7.62], [-3.63, 12.61, 7.99], [-5.08, 12.87, 8.94], [-3.63, 9.95, 9.38], [-5.08, 10.01, 10.32], [-5.08, 13.0, 10.68], [-6.53, 6.23, 11.12], [-5.08, 8.61, 11.34], [-5.08, 11.4, 11.35], [-3.63, 7.81, 11.83], [-5.08, 11.18, 13.07], [-6.53, 7.6, 13.55], [-3.63, 10.37, 13.57], [-5.08, 12.77, 13.77], [-6.53, 6.0, 14.22], [-3.63, 8.97, 14.59], [-5.08, 9.0, 15.54], [-6.53, 6.19, 15.94], [-5.08, 13.82, 16.89], [-5.08, 9.19, 17.26], [-3.63, 10.03, 17.71], [-5.08, 12.42, 17.91], [-5.08, 7.6, 17.93], [-3.63, 11.61, 18.41], [-7.98, 7.38, 19.65], [-3.64, 11.41, 20.12], [-6.53, 6.58, 20.16], [-5.08, 8.97, 20.32], [-3.63, 9.81, 20.77], [-3.65, 12.77, 21.18], [-5.09, 12.79, 22.16], [-3.63, 10.02, 22.47], [-5.09, 9.97, 23.41], [-5.08, 12.78, 23.91], [-6.53, 6.03, 24.36], [-5.13, 8.4, 24.09], [-4.99, 11.22, 24.59], [-3.74, 7.67, 24.82], [-5.08, 7.37, 7.1], [-3.63, 3.79, 6.92], [-3.63, 6.57, 7.03], [-2.18, 8.99, 7.22], [-0.73, 9.93, 7.62], [-3.63, 5.01, 7.99], [-5.08, 5.27, 8.94], [-0.73, 9.95, 9.38], [-2.18, 10.01, 10.32], [-5.08, 5.4, 10.68], [-3.63, 6.23, 11.12], [-2.18, 8.61, 11.34], [-2.18, 11.4, 11.35], [-0.73, 7.81, 11.83], [-2.18, 11.18, 13.07], [-3.63, 7.6, 13.55], [-0.73, 10.37, 13.57], [-5.08, 5.17, 13.77], [-3.63, 6.0, 14.22], [-0.73, 8.97, 14.59], [-2.18, 9.0, 15.54], [-3.63, 6.19, 15.94], [-5.08, 6.22, 16.89], [-2.18, 9.19, 17.26], [-0.73, 10.03, 17.71], [-5.08, 4.82, 17.91], [-2.18, 7.6, 17.93], [-3.63, 4.01, 18.41], [-5.08, 7.38, 19.65], [-3.63, 3.8, 20.12], [-3.63, 6.58, 20.16], [-2.17, 8.97, 20.34], [-0.72, 9.81, 20.78], [-3.63, 5.17, 21.17], [-5.09, 5.17, 22.11], [-0.72, 10.03, 22.51], [-2.19, 9.96, 23.41], [-5.1, 5.25, 23.83], [-3.63, 6.02, 24.27], [-2.21, 8.41, 24.2], [-2.19, 11.25, 24.58], [-0.7, 7.65, 24.67], [0.72, 7.37, 7.1], [-6.53, 11.39, 6.92], [2.18, 6.57, 7.03], [-7.98, 8.99, 7.22], [-6.53, 9.93, 7.62], [-6.53, 12.61, 7.99], [0.73, 5.27, 8.94], [-6.53, 9.95, 9.38], [0.73, 2.41, 10.32], [0.72, 5.4, 10.68], [2.18, 6.23, 11.12], [-7.98, 8.61, 11.34], [0.73, 3.8, 11.35], [-6.53, 7.81, 11.83], [0.73, 3.58, 13.07], [2.18, 7.6, 13.55], [-6.53, 10.37, 13.57], [0.73, 5.17, 13.77], [2.18, 6.0, 14.22], [-6.53, 8.97, 14.59], [-7.98, 9.0, 15.54], [2.18, 6.19, 15.94], [0.73, 6.22, 16.89], [-7.98, 9.19, 17.26], [-6.53, 10.03, 17.71], [0.73, 4.82, 17.91], [-7.98, 7.6, 17.93], [-6.53, 11.61, 18.41], [0.73, 7.38, 19.65], [-6.53, 11.41, 20.11], [2.17, 6.58, 20.17], [-7.99, 8.98, 20.33], [-6.53, 9.82, 20.77], [-6.54, 12.76, 21.2], [0.74, 5.16, 22.18], [-6.53, 10.07, 22.46], [0.73, 2.36, 23.41], [0.74, 5.12, 23.95], [2.17, 5.99, 24.47], [-8.01, 8.37, 24.06], [0.74, 3.55, 24.61], [-6.58, 7.74, 24.83], [-2.18, 7.37, 7.1], [-0.72, 3.79, 6.92], [-0.73, 6.57, 7.03], [0.73, 8.99, 7.22], [-0.73, 2.33, 7.62], [-0.73, 5.01, 7.99], [-2.18, 5.27, 8.94], [-0.73, 2.35, 9.38], [-2.18, 2.41, 10.32], [-2.18, 5.4, 10.68], [-0.73, 6.23, 11.12], [0.73, 8.61, 11.34], [-2.18, 3.8, 11.35], [2.18, 7.81, 11.83], [-2.18, 3.58, 13.07], [-0.73, 7.6, 13.55], [-0.73, 2.78, 13.57], [-2.18, 5.17, 13.77], [-0.73, 6.0, 14.22], [-0.73, 1.38, 14.59], [0.73, 9.0, 15.54], [-0.73, 6.19, 15.94], [-2.18, 6.22, 16.89], [0.73, 9.19, 17.26], [-0.73, 2.43, 17.71], [-2.18, 4.82, 17.91], [0.73, 7.6, 17.93], [-0.73, 4.01, 18.41], [-2.18, 7.38, 19.65], [-0.72, 3.81, 20.12], [-0.72, 6.58, 20.17], [0.72, 8.97, 20.33], [-0.73, 2.22, 20.77], [-0.7, 5.16, 21.2], [-2.18, 5.16, 22.12], [-0.74, 2.47, 22.48], [-2.16, 2.36, 23.44], [-2.17, 5.23, 23.84], [-0.71, 6.0, 24.28], [0.76, 8.41, 24.17], [-2.14, 3.66, 24.64], [2.21, 7.73, 24.86], [-5.52, 7.3, 39.23], [-7.81, 8.17, 38.96], [-3.17, 8.61, 38.8], [-1.37, 1.41, 38.11], [-0.57, 7.62, 38.12], [-4.13, 13.3, 38.07], [-1.2, 10.03, 38.31], [2.06, 6.64, 37.74], [-4.64, 6.98, 37.09], [-7.05, 7.88, 36.82], [-2.39, 8.31, 36.24], [-0.04, 9.6, 36.18], [-5.99, 5.32, 35.85], [0.54, 7.22, 35.93], [-0.45, 1.08, 35.64], [-5.27, 13.73, 35.59], [-1.93, 10.3, 34.8], [-5.77, 7.41, 34.62], [-0.91, 7.75, 34.15], [-7.87, 8.2, 33.61], [1.65, 6.8, 33.61], [-3.43, 8.7, 33.61], [1.01, 9.21, 33.59], [-4.49, 13.45, 33.07], [-1.08, 10.0, 32.56], [-4.93, 7.08, 32.39], [-0.14, 7.5, 31.61], [-0.64, 1.16, 31.55], [-2.34, 8.22, 31.32], [-5.96, 14.0, 31.31], [-6.87, 7.82, 31.04], [-5.9, 5.29, 30.94], [0.37, 9.48, 30.19], [-2.06, 10.37, 30.19], [1.34, 6.95, 29.45], [-5.67, 7.35, 29.04], [-4.85, 13.57, 29.02], [-1.19, 7.85, 29.08], [0.24, 0.83, 29.08], [-3.59, 9.0, 28.5], [-1.84, 1.7, 27.83], [-1.38, 10.07, 28.02], [2.2, 6.52, 26.81], [-7.1, 7.95, 27.1], [0.05, 7.37, 27.08], [-3.78, 13.28, 26.79], [-3.52, 10.89, 26.18], [-2.0, 8.43, 26.42], [-4.07, 11.1, 39.23], [-6.36, 11.97, 38.96], [-4.62, 4.81, 38.8], [0.09, 5.21, 38.11], [-2.03, 3.83, 38.12], [-5.58, 9.5, 38.07], [-2.65, 6.23, 38.31], [0.61, 2.84, 37.74], [-3.19, 10.78, 37.09], [-5.59, 11.68, 36.82], [-3.84, 4.51, 36.24], [-1.5, 5.8, 36.18], [-4.54, 9.12, 35.85], [-0.91, 3.42, 35.93], [1.0, 4.88, 35.64], [-6.72, 9.93, 35.59], [-3.38, 6.51, 34.8], [-4.32, 11.21, 34.62], [-2.37, 3.95, 34.15], [-6.41, 11.99, 33.61], [0.2, 3.01, 33.61], [-4.88, 4.9, 33.61], [-0.44, 5.41, 33.59], [-5.94, 9.65, 33.07], [-2.53, 6.2, 32.56], [-3.47, 10.88, 32.39], [-1.59, 3.7, 31.61], [0.81, 4.96, 31.55], [-3.72, 4.56, 31.27], [-7.39, 10.19, 31.32], [-5.41, 11.63, 31.08], [-4.47, 9.08, 30.97], [-1.1, 5.64, 30.18], [-3.58, 6.59, 29.85], [-0.13, 3.12, 29.5], [-4.23, 11.21, 29.06], [-6.29, 9.8, 29.04], [-2.64, 4.08, 29.0], [-6.92, 12.17, 29.12], [-5.17, 4.81, 28.37], [-0.26, 5.21, 27.85], [-2.39, 6.17, 27.75], [0.79, 2.85, 26.68], [-5.8, 11.71, 27.02], [-1.38, 3.62, 26.41], [-5.23, 9.29, 26.87], [-4.39, 6.97, 26.97], [-3.74, 3.64, 26.17]], "largest_force_eV_per_A": 0.061}, "notes_on_the_results": {"warnings": ["The slab of Si₃N₄ carries a field, by which its levels are put 0.15 eV higher at the interface than in its middle. The values are less sure for that.", "Alone, the slab of Si₃N₄ has states deep in its gap, as a face that isn't fully reconstructed does. Its bare levels, the dipole and the work may therefore be far from a real surface's, and so may the line-up where the crystals hardly bond."]}, "run_times": ["structure search with the learned potential PET-MAD and D3 (264 atoms): 1,011 s on 16 vCPUs (AMD EPYC).", "r²SCAN+rVV10 potentials and edges of a bulk crystal in our DFT code (14 atoms): 7 s on 16 vCPUs (AMD EPYC).", "HSE06 band edges of a bulk crystal in our DFT code (14 atoms): 12 s on 16 vCPUs (AMD EPYC).", "r²SCAN+rVV10 relaxation of a slab in our DFT code, 7 runs (96 to 264 atoms): 129 to 1,278 s each on 16 vCPUs (Intel Xeon).", "r²SCAN+rVV10 single point of a slab in our DFT code, 3 runs (264 atoms): 363 to 391 s each on 60 vCPUs (Intel Xeon).", "r²SCAN+rVV10 single point of a slab in our DFT code, 4 runs (96 to 168 atoms): 111 to 344 s each on 16 vCPUs (Intel Xeon)."]}